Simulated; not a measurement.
{"material": "amorphous Ge₃₄Sb₁₉As₇Se₄₀", "family": "chalcogenide glasses", "design": {"Ge": 34, "As": 7, "Sb": 19, "Si": 0, "Ga": 0, "chalcogens": {"Se": 100}}, "nominal_atomic_percent": {"Ge": 34, "Sb": 19, "As": 7, "Se": 40.0}, "method": "One small cell of this glass, which a learned potential quenched from the melt. r²SCAN-D3 in the DFT code relaxed the atoms without spin, in a cell whose volume the potential had set, and HSE06 was run on the result. A gap lies between a cell's highest filled and lowest empty levels at Γ. The gap without tail states leaves about four orbitals per hundred atoms out of each band. The formation energy is from the elements' crystals, with no correction. The quench is many orders of magnitude faster than any real melt's, and the glass has no hydrogen or pores, so a deposited film may be denser or lighter. This composition may crystallise or unmix when it is really melted. In tests r²SCAN-D3 lowered the potential's resting cells by 20 to 75 meV/atom, so the potential's structures are approximate.", "check_against_measurements": "None of these values has been checked against measurements.", "atoms_in_the_cell": {"As": 6, "Ge": 27, "Sb": 14, "Se": 31}, "shows_crystalline_order": false, "formation_energy_ev_per_atom": -0.053, "r2scan_gap_ev": 0.557, "r2scan_gap_without_tail_states_ev": 1.254, "hse06_gap_ev": 0.774, "hse06_gap_without_tail_states_ev": 1.568, "relaxation": {"converged": true, "steps": 10, "energy_change_ev": -2.776, "largest_force_left_ev_per_angstrom": 0.053}, "structure_from_the_learned_potential": {"cubic_cell_side_angstrom": 13.008, "positions_angstrom": {"As": [[3.848, 6.468, 9.049], [9.921, 7.191, 2.379], [9.615, 4.803, 5.502], [9.695, 1.173, 2.888], [9.165, 3.247, 1.678], [6.407, 2.663, 12.546]], "Ge": [[2.954, 11.59, 5.232], [7.432, 0.426, 12.927], [5.589, 1.113, 6.858], [2.375, 8.437, 3.618], [7.472, 5.668, 10.182], [4.548, 4.137, 8.502], [0.516, 8.91, 6.883], [12.36, 1.598, 3.598], [8.716, 10.09, 10.617], [5.542, 8.951, 6.368], [2.937, 3.79, 0.605], [5.041, 12.415, 10.796], [0.477, 3.876, 0.9], [11.976, 4.3, 6.44], [7.326, 0.422, 3.583], [4.257, 12.639, 8.475], [0.45, 9.935, 3.362], [10.31, 4.808, 3.165], [4.282, 2.004, 3.343], [0.86, 8.983, 0.01], [9.433, 9.41, 6.329], [11.281, 8.032, 9.512], [11.603, 8.367, 11.963], [4.187, 6.859, 6.614], [5.749, 7.525, 10.284], [11.177, 9.008, 3.557], [9.469, 7.568, 12.973]], "Sb": [[11.642, 10.469, 8.345], [6.699, 3.086, 9.876], [9.323, 2.508, 6.815], [7.531, 8.334, 3.024], [4.59, 9.928, 3.822], [9.391, 6.312, 8.467], [6.122, 11.89, 1.723], [10.683, 2.891, 12.457], [2.076, 3.089, 8.033], [2.099, 9.631, 10.669], [3.993, 1.594, 12.246], [1.706, 6.209, 10.724], [0.075, 11.769, 10.495], [4.707, 7.534, 0.683]], "Se": [[0.818, 11.005, 1.293], [12.765, 1.634, 0.461], [11.048, 10.753, 11.964], [2.099, 7.273, 1.485], [3.39, 1.05, 5.372], [3.884, 0.344, 1.621], [7.726, 9.21, 12.743], [7.496, 12.441, 10.718], [1.294, 3.642, 10.428], [3.395, 10.605, 7.451], [6.994, 12.435, 5.732], [7.681, 7.647, 5.547], [0.547, 11.638, 5.041], [4.278, 5.348, 12.342], [2.084, 6.828, 5.393], [4.227, 10.489, 11.913], [6.674, 9.113, 8.692], [5.981, 6.284, 2.57], [11.958, 5.192, 12.641], [8.444, 5.493, 12.35], [9.592, 10.674, 4.199], [12.684, 4.216, 3.281], [5.331, 4.774, 6.289], [3.268, 4.072, 2.945], [11.796, 1.757, 6.151], [2.127, 0.638, 8.928], [9.646, 12.975, 0.78], [6.504, 2.659, 3.709], [10.558, 3.954, 8.758], [0.189, 6.88, 8.551], [11.459, 7.878, 5.701]]}}, "structure_relaxed_by_dft": {"cubic_cell_side_angstrom": 13.008, "positions_angstrom": {"As": [[3.991, 6.425, 9.06], [9.781, 7.25, 2.456], [9.82, 5.077, 5.409], [9.931, 1.379, 2.937], [9.196, 3.368, 1.729], [6.309, 2.772, 12.633]], "Ge": [[3.074, 11.438, 5.458], [7.285, 0.487, 0.062], [5.537, 1.047, 6.698], [2.405, 8.003, 3.759], [7.476, 5.714, 10.376], [4.662, 4.065, 8.672], [0.339, 9.304, 6.888], [12.489, 1.633, 3.284], [8.73, 10.164, 10.66], [5.511, 9.215, 6.251], [2.979, 3.713, 0.824], [5.018, 12.497, 10.83], [0.527, 3.949, 0.858], [12.037, 4.374, 6.652], [7.421, 12.732, 3.684], [4.251, 12.668, 8.47], [0.619, 9.656, 3.383], [10.438, 4.909, 3.069], [4.371, 1.962, 3.38], [1.092, 8.715, 12.969], [9.332, 9.9, 5.949], [11.184, 8.105, 9.534], [11.683, 8.407, 11.992], [4.449, 6.804, 6.572], [5.747, 7.494, 10.61], [11.285, 8.886, 3.468], [9.6, 7.594, 0.027]], "Sb": [[11.431, 10.576, 8.424], [6.842, 3.127, 9.993], [9.374, 2.682, 6.426], [7.234, 8.566, 2.953], [4.408, 9.665, 3.69], [9.065, 6.649, 8.443], [5.818, 11.801, 1.596], [10.577, 3.014, 12.476], [2.229, 3.11, 7.995], [2.056, 9.701, 10.398], [3.909, 1.675, 12.209], [1.642, 6.318, 10.435], [12.946, 11.731, 10.57], [4.616, 7.527, 0.439]], "Se": [[1.115, 10.698, 1.347], [12.76, 1.729, 0.376], [11.165, 10.749, 12.239], [1.897, 6.973, 1.594], [3.338, 1.092, 5.367], [3.697, 0.374, 1.593], [7.814, 9.17, 12.806], [7.509, 12.462, 10.82], [1.162, 3.788, 10.25], [3.212, 10.533, 7.935], [6.492, 11.933, 5.892], [7.604, 7.975, 5.443], [0.578, 11.394, 5.011], [4.061, 5.268, 12.306], [2.211, 6.496, 5.596], [3.983, 10.628, 11.89], [6.998, 8.813, 8.994], [6.054, 6.356, 2.246], [12.056, 5.248, 12.583], [8.576, 5.476, 12.502], [9.85, 10.756, 3.612], [12.786, 4.23, 3.2], [5.678, 4.637, 6.559], [3.39, 4.076, 3.169], [11.804, 1.789, 5.965], [2.167, 0.75, 9.052], [9.629, 0.234, 0.767], [6.666, 2.084, 3.626], [10.342, 4.033, 8.565], [12.973, 6.853, 8.449], [11.273, 8.11, 5.757]]}}, "run_times": ["a learned potential's quench at 0.5 K/ps in LAMMPS, 4 melts to a run, 4 runs (400 atoms): 6,627 to 6,942 s each on 4 vCPUs (AMD EPYC).", "a learned potential's quench of 6 small cells in LAMMPS (79 atoms): 236 s on 4 vCPUs (AMD EPYC).", "r²SCAN-D3 relaxation, 6 runs (78 to 83 atoms): 120 to 433 s each on 16 vCPUs (AMD EPYC, Intel Xeon).", "r²SCAN-D3 single point, 6 runs (78 to 83 atoms): 8 to 27 s each on 16 vCPUs (AMD EPYC, Intel Xeon).", "HSE06 single point, 6 runs (78 to 83 atoms): 23 to 103 s each on 16 vCPUs (AMD EPYC, Intel Xeon)."]}